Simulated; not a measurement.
{"material": "I4/mmm In(101) on P2₁/c As₂Se₃(010)", "family": "metals on semiconductors and insulators", "design": {"substrate": "As2Se3", "film": "In", "fit": 1}, "method": "One abrupt interface between two stoichiometric slabs in vacuum, at 0 K, with the film strained to the substrate. Each crystal was relaxed beforehand in r²SCAN+rVV10 in VASP. The learned potential PET-MAD ranked its faces and endings, and with D3 chose the arrangement, and but for a ferromagnet set the film's thinning and inner displacements and each slab's far face, which DFT holds as they are. r²SCAN+rVV10 in our DFT code (PAW, 480 eV, dipole correction) relaxed up to 6 Å on each side of the interface, and the same atoms of each slab alone, for up to three pairs of endings. The values are those of the pair with the highest work of separation less what its two cuts cost in the potential. Band edges are those of the unstrained bulk crystals in HSE06, plus any spin–orbit shift from r²SCAN in VASP, lined up by the atoms' potentials in each slab's middle, and followed to the interface along any field there.", "check_against_measurements": {"summary": "The barriers were compared with published measurements on 249 pairs, whatever face was measured and with a pair's two barriers related by its measured gap, and were 0.45 eV off for electrons and 0.53 for holes (root mean square), with the largest misses on wide gaps. Their differences between two substrates under one metal beat predicting none, though for electrons only narrowly without the gaps of over 5 eV, but those between two metals on one substrate didn't: they were 0.44 eV off against 0.38, though 70% of those measured at 0.2 eV or more had the right sign. The works were compared with those of 62 pairs, mostly from liquid drops on ceramics or glass and then raised by 28% (the median by which the solid metals' calculated surface energies exceed their liquids' measured surface tensions), and were 0.76 J/m² too high on average, most of all on nitrides, SiC and diamond, and their differences were worse than predicting none (1.04 against 0.54 J/m²). The dipole is unchecked. Where two metals' barriers were calculated to differ by 0.65 eV or more, the measured difference was typically a third of that, so a ranking of metals is the calculation's, and may not hold in real contacts. The 25 electron barriers that were calculated at 0.6 eV or less, with 1.5 eV or more for holes, were 0.5 eV too low on average. About a fifth of the library was added after this comparison: most of its magnets, ordered alloys and semimetals, every crystal of over 24 atoms, and those with Pr, Nd or a noble gas. Eleven electron barriers with those metals, seven of them Cr's, were then 0.77 eV off, or 0.43 without Cr on BN, which was 2.2 eV too low. Three more were stopped unfinished.", "properties": {"electron barrier": {"bar": "missed, with an error in a change of substrate of 0.63 eV, against a bar of 0.40 and 1.31 for predicting no change", "least_change_taken_as_resolved": "0.65 eV"}, "hole barrier": {"bar": "missed, with an error in a change of substrate of 0.80 eV, against a bar of 0.40 and 1.71 for predicting no change", "least_change_taken_as_resolved": "0.8 eV"}}, "failed": {"a barrier's change between two metals on one substrate": "an error of 0.44 eV, against a bar of 0.40 and 0.38 for predicting no change", "work of separation": "an error in a change of 1.04 J/m², against a bar of 0.45 and 0.54 for predicting no change"}}, "warnings": ["Nothing tests whether the two crystals would react, or whether this interface could be grown. Other faces, endings or oxygen contents can give very different values."], "caution": "Some of these results are doubtful; see the notes after them.", "substrate": {"formula": "As2Se3", "space_group": "P2_1/c", "face": "(010)", "cells_in_the_ending": 1, "outer_planes_before_relaxing": "Se₂, As₂Se at 1.0 Å, As₂Se at 2.2 Å, Se₂ at 3.0 Å", "hse06_gap_eV": 1.96, "spin_orbit_coupling_included": true, "bare_ionisation_energy_eV": 5.66, "bare_electron_affinity_eV": 3.69}, "film": {"formula": "In", "space_group": "I4/mmm", "face": "(101)", "cells_in_the_ending": 1, "outer_planes_before_relaxing": "In, In at 2.7 Å", "bare_work_function_eV": 4.01}, "fit": "11 cells of In(101) on 2 of As₂Se₃(010), with [12-1] along [100], in 104.4 Å² and 155 atoms; the film is strained by +2.3% and −2.6% in the plane and +0.6% along its normal", "values": {"electron_barrier_eV": 0.75, "hole_barrier_eV": 1.22, "work_of_separation_J_per_m2": 0.45, "shortest_distance_across_A": 3.04, "interface_dipole_eV": -0.43}, "standard_errors": {}, "definitions": {"electron_barrier_eV": "The substrate's conduction edge less the Fermi level.", "hole_barrier_eV": "The Fermi level less the substrate's valence edge.", "work_of_separation_J_per_m2": "The energy to part the interface into two relaxed slabs, with the film still strained.", "shortest_distance_across_A": "The shortest distance between an atom of the substrate and one of the film.", "interface_dipole_eV": "How far joining raises the film's levels against the substrate's, from where a common vacuum level puts them."}, "search": ["the learned potential PET-MAD, with D3's dispersion, relaxed 32 placings, and has a work of separation of 0.43 J/m² for this one", "As₂Se₃ ends, before relaxing and in one cell of its face, in Se₂, As₂Se at 1.0 Å, As₂Se at 2.2 Å, Se₂ at 3.0 Å"], "other_endings": [], "bonding": "shortest distance across 3.04 Å (In–Se, the film's atom first); contacts within 1.17 times their covalent radii and 0.7 Å of both atoms' shortest: In–Se 2.9 per nm² at 3.04–3.05 Å", "structure": {"cell_A": [[8.613, 0.0, 0.0], [-0.109, 12.122, 0.0], [0.0, 0.0, 50.4]], "symbols": "Se Se As As Se Se As As Se Se Se Se As As Se Se As As Se Se Se Se As As Se Se As As Se Se Se Se As As Se Se As As Se Se Se Se As As Se Se As As Se Se Se Se As As Se Se As As Se Se Se Se As As Se Se As As Se Se Se Se As As Se Se As As Se Se Se Se As As Se Se As As Se Se Se Se As As Se Se As As Se Se In In In In In In In In In In In In In In In In In In In In In In In In In In In In In In In In In In In In In In In In In In In In In In In In In In In In In In In", "substrate_atoms": 100, "positions_from_the_learned_potential_A": [[2.31, 10.37, 7.03], [2.38, 4.96, 7.19], [3.85, 12.05, 7.88], [3.94, 3.3, 8.02], [0.33, 7.64, 8.08], [2.53, 1.57, 9.02], [1.75, 9.35, 9.11], [1.75, 6.02, 9.23], [0.17, 11.0, 9.94], [0.22, 4.33, 10.11], [4.12, 7.92, 12.01], [4.18, 1.18, 12.3], [2.62, 6.2, 12.86], [2.61, 2.86, 13.08], [1.81, 10.65, 13.13], [4.01, 4.59, 14.09], [0.4, 8.92, 14.13], [0.52, 0.13, 14.35], [1.97, 7.25, 14.91], [2.02, 1.86, 15.2], [2.17, 10.26, 17.0], [2.23, 4.88, 17.29], [3.68, 11.99, 17.85], [3.8, 3.2, 18.07], [0.18, 7.53, 18.12], [2.39, 1.47, 19.08], [1.59, 9.26, 19.12], [1.58, 5.93, 19.34], [0.02, 10.94, 19.9], [0.07, 4.2, 20.19], [4.12, 7.92, 22.0], [4.18, 1.18, 22.28], [2.62, 6.2, 22.84], [2.61, 2.86, 23.06], [1.81, 10.65, 23.11], [4.01, 4.59, 24.07], [0.4, 8.92, 24.11], [0.52, 0.13, 24.33], [1.97, 7.25, 24.9], [2.02, 1.86, 25.18], [2.48, 10.33, 27.09], [2.55, 4.99, 27.25], [3.95, 12.06, 27.84], [4.07, 3.3, 27.98], [0.42, 7.63, 28.27], [2.62, 1.58, 29.0], [1.87, 9.33, 29.26], [1.85, 5.97, 29.37], [0.34, 11.08, 29.97], [0.32, 4.21, 30.07], [6.62, 10.37, 7.03], [6.69, 4.96, 7.19], [8.16, 12.05, 7.88], [8.25, 3.3, 8.02], [4.64, 7.64, 8.08], [6.84, 1.57, 9.02], [6.05, 9.35, 9.11], [6.05, 6.02, 9.23], [4.48, 11.0, 9.94], [4.52, 4.33, 10.11], [8.43, 7.92, 12.01], [8.48, 1.18, 12.3], [6.92, 6.2, 12.86], [6.91, 2.86, 13.08], [6.11, 10.65, 13.13], [8.32, 4.59, 14.09], [4.71, 8.92, 14.13], [4.82, 0.13, 14.35], [6.28, 7.25, 14.91], [6.33, 1.86, 15.2], [6.48, 10.26, 17.0], [6.53, 4.88, 17.29], [7.99, 11.99, 17.85], [8.1, 3.2, 18.07], [4.49, 7.53, 18.12], [6.7, 1.47, 19.08], [5.9, 9.26, 19.12], [5.89, 5.93, 19.34], [4.33, 10.94, 19.9], [4.38, 4.2, 20.19], [8.43, 7.92, 22.0], [8.48, 1.18, 22.28], [6.92, 6.2, 22.84], [6.91, 2.86, 23.06], [6.11, 10.65, 23.11], [8.32, 4.59, 24.07], [4.71, 8.92, 24.11], [4.82, 0.13, 24.33], [6.28, 7.25, 24.9], [6.33, 1.86, 25.18], [6.73, 10.31, 27.08], [6.79, 4.99, 27.24], [8.23, 12.04, 27.8], [8.32, 3.26, 27.89], [4.73, 7.62, 28.36], [6.96, 1.55, 28.98], [6.17, 9.35, 29.26], [6.21, 5.97, 29.38], [4.58, 11.03, 30.0], [4.67, 4.25, 30.2], [6.37, 5.82, 43.37], [4.49, 6.14, 40.67], [5.76, 7.59, 38.03], [6.3, 5.62, 35.37], [6.73, 3.73, 32.74], [7.13, 9.12, 43.37], [5.25, 9.45, 40.67], [6.51, 10.89, 38.03], [6.89, 8.8, 35.38], [7.41, 6.89, 32.38], [7.99, 0.31, 43.37], [6.11, 0.63, 40.67], [7.37, 2.08, 38.03], [7.78, 0.1, 35.44], [7.87, 10.22, 32.72], [3.25, 4.72, 43.37], [1.37, 5.04, 40.67], [2.63, 6.49, 38.03], [3.23, 4.51, 35.45], [3.15, 1.87, 32.01], [4.01, 8.02, 43.37], [2.12, 8.35, 40.67], [3.39, 9.79, 38.03], [3.76, 7.86, 35.39], [4.29, 6.01, 32.77], [4.76, 11.33, 43.37], [2.88, 11.65, 40.67], [4.25, 0.98, 38.03], [4.61, 11.08, 35.25], [4.95, 9.07, 32.61], [5.62, 2.51, 43.37], [3.74, 2.84, 40.67], [5.0, 4.28, 38.03], [5.41, 2.28, 35.33], [5.81, 0.53, 32.57], [0.13, 3.61, 43.37], [6.86, 3.94, 40.67], [8.12, 5.38, 38.03], [0.03, 3.39, 35.41], [0.2, 1.34, 32.7], [0.88, 6.92, 43.37], [7.61, 7.25, 40.67], [0.27, 8.69, 38.03], [0.74, 6.69, 35.23], [1.55, 4.46, 32.85], [1.64, 10.23, 43.37], [8.37, 10.55, 40.67], [1.02, 12.0, 38.03], [1.34, 9.94, 35.4], [1.75, 7.9, 32.32], [2.5, 1.41, 43.37], [0.62, 1.74, 40.67], [1.88, 3.18, 38.03], [2.36, 1.15, 35.35], [2.45, 11.01, 32.75]], "relaxed_positions_A": [[2.31, 10.37, 7.03], [2.38, 4.96, 7.19], [3.85, 12.05, 7.88], [3.94, 3.3, 8.02], [0.33, 7.64, 8.08], [2.53, 1.57, 9.02], [1.75, 9.35, 9.11], [1.75, 6.02, 9.23], [0.17, 11.0, 9.94], [0.22, 4.33, 10.11], [4.12, 7.92, 12.01], [4.18, 1.18, 12.3], [2.62, 6.2, 12.86], [2.61, 2.86, 13.08], [1.81, 10.65, 13.13], [4.01, 4.59, 14.09], [0.4, 8.92, 14.13], [0.52, 0.13, 14.35], [1.97, 7.25, 14.91], [2.02, 1.86, 15.2], [2.17, 10.26, 17.0], [2.23, 4.88, 17.29], [3.68, 11.99, 17.85], [3.8, 3.2, 18.07], [0.18, 7.53, 18.12], [2.39, 1.47, 19.08], [1.59, 9.26, 19.12], [1.58, 5.93, 19.34], [0.02, 10.94, 19.9], [0.07, 4.2, 20.19], [4.12, 7.92, 22.0], [4.18, 1.18, 22.28], [2.62, 6.2, 22.84], [2.61, 2.86, 23.06], [1.81, 10.65, 23.11], [4.01, 4.59, 24.07], [0.4, 8.92, 24.11], [0.52, 0.13, 24.33], [1.97, 7.25, 24.9], [2.02, 1.86, 25.18], [2.43, 10.3, 27.1], [2.51, 4.94, 27.28], [3.92, 12.01, 27.82], [4.05, 3.26, 27.98], [0.41, 7.6, 28.27], [2.61, 1.54, 29.0], [1.84, 9.3, 29.29], [1.83, 5.94, 29.39], [0.29, 11.06, 29.96], [0.26, 4.2, 30.09], [6.62, 10.37, 7.03], [6.69, 4.96, 7.19], [8.16, 12.05, 7.88], [8.25, 3.3, 8.02], [4.64, 7.64, 8.08], [6.84, 1.57, 9.02], [6.05, 9.35, 9.11], [6.05, 6.02, 9.23], [4.48, 11.0, 9.94], [4.52, 4.33, 10.11], [8.43, 7.92, 12.01], [8.48, 1.18, 12.3], [6.92, 6.2, 12.86], [6.91, 2.86, 13.08], [6.11, 10.65, 13.13], [8.32, 4.59, 14.09], [4.71, 8.92, 14.13], [4.82, 0.13, 14.35], [6.28, 7.25, 14.91], [6.33, 1.86, 15.2], [6.48, 10.26, 17.0], [6.53, 4.88, 17.29], [7.99, 11.99, 17.85], [8.1, 3.2, 18.07], [4.49, 7.53, 18.12], [6.7, 1.47, 19.08], [5.9, 9.26, 19.12], [5.89, 5.93, 19.34], [4.33, 10.94, 19.9], [4.38, 4.2, 20.19], [8.43, 7.92, 22.0], [8.48, 1.18, 22.28], [6.92, 6.2, 22.84], [6.91, 2.86, 23.06], [6.11, 10.65, 23.11], [8.32, 4.59, 24.07], [4.71, 8.92, 24.11], [4.82, 0.13, 24.33], [6.28, 7.25, 24.9], [6.33, 1.86, 25.18], [6.68, 10.29, 27.08], [6.7, 4.93, 27.26], [8.19, 12.01, 27.76], [8.28, 3.24, 27.88], [4.73, 7.6, 28.35], [6.94, 1.52, 28.99], [6.16, 9.32, 29.3], [6.2, 5.95, 29.41], [4.56, 11.0, 30.02], [4.63, 4.24, 30.26], [6.38, 5.93, 43.36], [4.5, 6.25, 40.65], [5.76, 7.7, 38.02], [6.26, 5.68, 35.37], [6.64, 3.7, 32.82], [7.13, 9.23, 43.36], [5.25, 9.56, 40.65], [6.52, 11.0, 38.02], [6.94, 8.83, 35.33], [7.46, 6.82, 32.57], [8.0, 0.42, 43.36], [6.11, 0.74, 40.65], [7.38, 2.19, 38.02], [7.83, 0.07, 35.42], [7.91, 10.18, 32.7], [3.26, 4.83, 43.36], [1.38, 5.15, 40.65], [2.64, 6.6, 38.02], [3.25, 4.48, 35.38], [3.15, 1.91, 32.01], [4.01, 8.13, 43.36], [2.13, 8.46, 40.65], [3.39, 9.9, 38.02], [3.8, 7.85, 35.33], [4.27, 5.96, 32.73], [4.76, 11.44, 43.36], [2.88, 11.76, 40.65], [4.26, 1.08, 38.02], [4.57, 11.07, 35.24], [4.97, 9.05, 32.56], [5.63, 2.62, 43.36], [3.74, 2.95, 40.65], [5.01, 4.39, 38.02], [5.42, 2.23, 35.34], [5.79, 0.43, 32.64], [0.14, 3.72, 43.36], [6.87, 4.05, 40.65], [8.13, 5.49, 38.02], [-0.02, 3.42, 35.44], [0.21, 1.35, 32.78], [0.89, 7.03, 43.36], [7.62, 7.36, 40.65], [0.27, 8.8, 38.02], [0.79, 6.67, 35.27], [1.46, 4.48, 32.87], [1.64, 10.34, 43.36], [8.37, 10.66, 40.65], [1.02, 12.11, 38.02], [1.37, 9.9, 35.39], [1.77, 7.93, 32.41], [2.5, 1.52, 43.36], [0.62, 1.85, 40.65], [1.89, 3.29, 38.02], [2.37, 1.25, 35.34], [2.43, 11.03, 32.79]], "largest_force_eV_per_A": 0.022}, "notes_on_the_results": {"known_limit": "Against measurements of liquid metals on crystals with a gap, this method's works of separation did worse than predicting no change. They are those of ideal, clean faces, and can be many times the measured ones, above all on diamond, SiC and nitrides. ", "warnings": ["The interface has rearranged, moving an atom of In in In by 1.2 Å. The work includes that, and another search could end elsewhere."]}, "run_times": ["structure search with the learned potential PET-MAD and D3 (155 atoms): 323 s on 16 vCPUs (AMD EPYC).", "r²SCAN+rVV10 potentials and edges of a bulk crystal in our DFT code (20 atoms): 7 s on 16 vCPUs (AMD EPYC).", "HSE06 band edges of a bulk crystal in our DFT code (20 atoms): 35 s on 16 vCPUs (AMD EPYC).", "r²SCAN+rVV10 relaxation of a slab in our DFT code, 3 runs (55 to 155 atoms): 33 to 513 s each on 16 vCPUs (AMD EPYC).", "r²SCAN+rVV10 single point of a slab in our DFT code (155 atoms): 214 s on 60 vCPUs (AMD EPYC).", "r²SCAN+rVV10 single point of a slab in our DFT code, 2 runs (55 to 100 atoms): 65 to 254 s each on 16 vCPUs (AMD EPYC)."]}